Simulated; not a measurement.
{"material": "amorphous Si₅₆La₂₇Al₁₇ oxide", "family": "silicate, aluminate and oxynitride glasses", "design": {"Al": 17, "Mg": 0, "Sr": 0, "La": 27, "Y": 0, "Sc": 0, "Ta": 0, "Ti": 0, "nitrogen": 0}, "nominal_atomic_percent": {"Si": 20.14, "La": 9.71, "Al": 6.12, "O": 64.03}, "method": "One small cell of this glass, which a learned potential quenched from the melt. r²SCAN in the DFT code relaxed the atoms without spin, in a cell whose volume the potential had set, and HSE06 was run on the result. A gap lies between a cell's highest filled and lowest empty levels at Γ, so tail and defect states count. The formation energy is from the elements' crystals and O₂ and N₂ molecules, with no correction. The quench is many orders of magnitude faster than any real melt's, and the glass has no hydrogen or pores, so a deposited film may be denser or lighter. This composition may crystallise or unmix when it is really melted.", "check_against_measurements": "None of these values has been checked against measurements.", "atoms_in_the_cell": {"Al": 4, "La": 8, "O": 50, "Si": 16}, "shows_crystalline_order": false, "formation_energy_ev_per_atom": -3.182, "r2scan_gap_ev": 4.058, "hse06_gap_ev": 5.276, "relaxation": {"converged": true, "steps": 7, "energy_change_ev": -0.119, "largest_force_left_ev_per_angstrom": 0.066}, "structure_from_the_learned_potential": {"cubic_cell_side_angstrom": 10.458, "positions_angstrom": {"Al": [[1.266, 7.872, 4.378], [10.343, 5.122, 4.95], [6.298, 7.987, 6.192], [4.334, 9.516, 1.381]], "La": [[7.797, 4.357, 0.875], [6.385, 0.997, 5.935], [9.98, 1.732, 4.051], [7.65, 9.808, 1.672], [6.935, 5.132, 4.566], [3.052, 3.307, 4.425], [4.34, 5.735, 1.133], [4.302, 3.141, 8.429]], "O": [[5.176, 9.314, 5.52], [9.377, 8.986, 7.562], [1.292, 5.741, 7.97], [3.4, 2.125, 10.175], [9.683, 0.673, 1.919], [6.748, 9.244, 8.011], [7.086, 3.135, 6.802], [7.857, 8.449, 5.559], [9.472, 5.598, 1.456], [5.131, 8.755, 2.76], [1.671, 2.17, 7.838], [0.657, 7.265, 2.869], [6.201, 5.297, 2.286], [3.206, 4.812, 6.335], [0.728, 3.803, 4.226], [9.195, 4.524, 6.149], [2.962, 7.495, 6.947], [2.981, 8.224, 4.224], [3.944, 0.66, 1.891], [7.11, 0.828, 3.595], [8.096, 4.793, 8.586], [1.593, 1.474, 5.199], [1.164, 6.328, 5.444], [3.432, 3.402, 2.073], [8.453, 9.785, 9.984], [9.514, 2.676, 8.068], [5.596, 1.068, 8.427], [6.477, 6.486, 7.171], [8.837, 0.435, 5.748], [8.543, 7.926, 2.303], [9.155, 5.992, 4.005], [6.582, 2.377, 1.459], [0.927, 9.444, 0.794], [8.094, 3.271, 3.369], [0.081, 8.941, 5.12], [1.587, 1.534, 1.664], [1.295, 6.611, 0.062], [3.165, 4.986, 9.695], [5.58, 9.677, 0.082], [3.257, 8.195, 0.825], [5.446, 7.045, 4.797], [0.262, 1.275, 9.914], [1.825, 8.621, 9.031], [8.007, 7.299, 9.165], [3.806, 1.867, 6.409], [6.003, 5.574, 9.777], [2.29, 10.128, 6.991], [5.643, 2.903, 4.168], [4.28, 9.176, 8.38], [0.712, 3.924, 9.709]], "Si": [[1.579, 5.32, 9.517], [7.056, 6.091, 8.637], [9.598, 6.755, 2.579], [5.539, 10.012, 8.933], [2.304, 1.222, 6.607], [4.585, 8.365, 4.262], [0.447, 2.512, 8.897], [0.491, 0.567, 0.908], [3.169, 1.965, 1.295], [1.765, 8.204, 0.131], [8.259, 8.855, 8.725], [6.74, 2.332, 3.063], [2.823, 8.864, 7.813], [8.481, 3.736, 7.376], [2.246, 6.056, 6.692], [9.191, 9.299, 5.946]]}}, "structure_relaxed_by_dft": {"cubic_cell_side_angstrom": 10.458, "positions_angstrom": {"Al": [[1.253, 7.87, 4.378], [10.344, 5.12, 4.942], [6.28, 7.981, 6.179], [4.321, 9.538, 1.385]], "La": [[7.838, 4.284, 0.843], [6.433, 0.965, 5.958], [9.934, 1.726, 4.066], [7.629, 9.836, 1.684], [6.954, 5.126, 4.539], [3.022, 3.268, 4.425], [4.364, 5.713, 1.129], [4.313, 3.147, 8.428]], "O": [[5.158, 9.313, 5.519], [9.361, 8.914, 7.586], [1.292, 5.748, 7.966], [3.407, 2.134, 10.149], [9.684, 0.686, 1.913], [6.746, 9.246, 8.014], [7.121, 3.134, 6.769], [7.824, 8.495, 5.553], [9.443, 5.591, 1.482], [5.133, 8.801, 2.773], [1.644, 2.159, 7.811], [0.655, 7.249, 2.87], [6.199, 5.277, 2.262], [3.217, 4.817, 6.335], [0.73, 3.795, 4.232], [9.21, 4.523, 6.143], [2.979, 7.489, 6.935], [2.973, 8.223, 4.199], [3.936, 0.69, 1.869], [7.226, 0.878, 3.649], [8.084, 4.806, 8.562], [1.594, 1.447, 5.181], [1.181, 6.32, 5.435], [3.44, 3.409, 2.058], [8.443, 9.796, 9.984], [9.506, 2.704, 8.079], [5.622, 1.068, 8.436], [6.449, 6.498, 7.186], [8.879, 0.43, 5.823], [8.555, 7.961, 2.316], [9.148, 6.021, 4.029], [6.61, 2.338, 1.485], [0.935, 9.459, 0.779], [8.104, 3.321, 3.357], [0.065, 8.918, 5.135], [1.588, 1.555, 1.64], [1.308, 6.611, 0.064], [3.164, 4.975, 9.668], [5.579, 9.696, 0.095], [3.247, 8.216, 0.826], [5.429, 7.041, 4.773], [0.256, 1.287, 9.909], [1.814, 8.604, 9.018], [7.932, 7.302, 9.236], [3.795, 1.854, 6.426], [5.984, 5.498, 9.754], [2.28, 10.103, 6.97], [5.649, 2.893, 4.16], [4.274, 9.184, 8.4], [0.735, 3.928, 9.695]], "Si": [[1.592, 5.33, 9.509], [7.031, 6.088, 8.644], [9.58, 6.762, 2.584], [5.548, 10.012, 8.95], [2.298, 1.206, 6.601], [4.578, 8.373, 4.261], [0.449, 2.516, 8.889], [0.486, 0.582, 0.906], [3.162, 1.99, 1.272], [1.767, 8.211, 0.124], [8.242, 8.843, 8.754], [6.773, 2.342, 3.08], [2.828, 8.849, 7.811], [8.49, 3.756, 7.363], [2.25, 6.052, 6.688], [9.189, 9.28, 5.981]]}}, "run_times": ["a learned potential's quench at 7 K/ps in LAMMPS, 4 melts to a run, 4 runs (403 atoms): 3,891 to 4,609 s each on 4 vCPUs (AMD EPYC).", "a learned potential's quench of 6 small cells in LAMMPS (78 atoms): 191 s on 4 vCPUs (AMD EPYC).", "r²SCAN relaxation, 6 runs (78 to 83 atoms): 29 to 55 s each on 16 vCPUs (AMD EPYC, Intel Xeon).", "r²SCAN single point, 6 runs (78 to 83 atoms): 7 to 20 s each on 16 vCPUs (AMD EPYC, Intel Xeon).", "HSE06 single point, 6 runs (78 to 83 atoms): 13 to 32 s each on 16 vCPUs (AMD EPYC, Intel Xeon)."]}